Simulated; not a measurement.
{"formula": "SrGaBi", "space_group": "Pnma", "property": "Bader charges", "method": {"name": "r²SCAN+rVV10, with Bader's analysis of the density", "program": "our DFT code", "known_error": "In our tests on over 100 crystals, our DFT code's and VASP's mean charges of an element differed by 0.01 e in the median, and by about 0.3 e at most, in perchlorates, where our DFT code's match a calculation with all the electrons."}, "notes": ["A Bader charge is not an oxidation state: in a salt it's usually smaller, and in an alloy it also counts how the atoms share the space.", "Our own script averages the atoms' charges, and gives any maximum of the density on a bond between two like atoms of a non-metal or metalloid to those atoms.", "Electrons between the atoms, as in an electride, count as an atom's unless the density has a maximum there.", "The values leave out spin–orbit coupling."], "structure": {"cell": {"a": 8.435, "b": 4.854, "c": 9.289}, "sites": [["Sr", "4c", 0.1078, 0.25, 0.1784], ["Ga", "4c", 0.4972, 0.25, 0.9408], ["Bi", "4c", 0.1719, 0.25, 0.8246]], "relaxed_in": "r²SCAN+rVV10", "starting_structure": "a guess, made by putting other elements into a known structure and scaling its cell"}, "values": {"mean_charges_e": {"Sr": 1.39, "Ga": -0.08, "Bi": -1.31}, "mean_basin_volumes_Å3": {"Sr": 21.3, "Ga": 25.3, "Bi": 48.5}}, "ground_state": {"method": "r²SCAN+rVV10", "program": "our DFT code", "energy_above_hull_meV_per_atom": 71, "magnetic_order": "none"}, "run_times": {"this_property": ["Our DFT code, r²SCAN+rVV10 single point with Bader charges (12 atoms, 250 k-points): 20 s on 16 vCPUs (AMD EPYC)."]}}